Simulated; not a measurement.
{"material": "P6₃/mmc Na₃P(0001) on I4/mmm SrO₂(001)", "family": "junctions of semiconductors and insulators", "design": {"substrate": "SrO2", "film": "Na3P", "fit": 1}, "method": "One abrupt interface between two stoichiometric slabs in vacuum, at 0 K, with the film strained to the substrate. Indices are on the axes of each space group's standard setting. Each crystal was relaxed beforehand in r²SCAN+rVV10 in VASP. The learned potential PET-MAD ranked its faces and endings, and with D3 chose the arrangement, and but for magnetic metals and some other magnets set the film's thinning and inner displacements and each slab's far face, which DFT holds as they are. r²SCAN+rVV10 in our DFT code (PAW, 480 eV, dipole correction) relaxed up to 6 Å on each side of the interface, and the same atoms of each slab alone, for up to three pairs of endings. The values are those of the pair with the highest work of separation less the cost of its two cuts, which is the potential's less what the bare slabs gain in DFT. Band edges are those of the unstrained bulk crystals in HSE06, plus any spin–orbit shift from r²SCAN in VASP, lined up by the atoms' potentials in each slab's middle, and followed to the interface along any field there.", "check_against_measurements": {"summary": "The valence offsets were compared with published measurements on 103 pairs, whatever face was measured, and the conduction offsets on 40, many of them derived from measured gaps. They were 0.91 and 0.93 eV off (root mean square). Half of the valence offsets were within 0.38 eV, but 19 missed by over 1 eV, and the worst by 3.9 eV. Sorted afterwards, those with a face that is said to be made neutral by a partly filled plane, or with a warning of a field, did no better than predicting no change, and those with a gap of over 6 eV were about 1.2 eV off. The work and the dipole are unchecked. About a fifth of the library was added after this comparison: most of its magnets, ordered alloys and semimetals, every crystal of over 24 atoms, and those with Pr, Nd or a noble gas.", "properties": {"valence offset": {"bar": "missed, with a mean error in a change of 0.92 eV, against a bar of 0.35 and 1.76 for predicting no change", "least_change_taken_as_resolved": "0.95 eV"}, "conduction offset": {"bar": "missed, with a mean error in a change of 0.70 eV, against a bar of 0.35 and 1.42 for predicting no change", "least_change_taken_as_resolved": "0.95 eV"}}}, "known_limit": "Our DFT code often warns that a k-mesh, which is shifted off Γ, lacks the crystal's symmetry. For 107 bulk crystals with that warning, the HSE06 gaps were within 0.1 eV of VASP's. Its effect on the slabs is untested.", "warnings": ["Nothing tests how far the two crystals would react in time, or whether this interface could be grown. Other faces, endings or oxygen contents can give very different values."], "substrate": {"formula": "SrO2", "space_group": "I4/mmm", "lattice_lengths_A": [3.532, 3.532, 6.64], "face": "(001)", "cells_in_the_ending": 1, "outer_planes_before_relaxing": "O, Sr at 0.7 Å, O at 1.5 Å", "on_the_relaxed_bare_face": "each element's outermost atom lies at a depth of 0.0 Å for O and 0.8 Å for Sr", "hse06_gap_eV": 4.7, "r2scan_rvv10_gap_without_spin_orbit_coupling_eV": 3.46, "spin_orbit_coupling_included": true, "bare_ionisation_energy_eV": 5.97, "bare_electron_affinity_eV": 1.27}, "film": {"formula": "Na3P", "space_group": "P6_3/mmc", "lattice_lengths_A": [4.899, 4.899, 8.735], "face": "(0001)", "cells_in_the_ending": 1, "outer_planes_before_relaxing": "Na, NaP at 1.5 Å, Na at 2.9 Å", "on_the_relaxed_bare_face": "each element's outermost atom lies at a depth of 0.0 Å for Na and 1.4 Å for P", "note": "The lattice lengths are the unstrained crystal's, and the bare levels the strained film's.", "hse06_gap_eV": 1.16, "r2scan_rvv10_gap_without_spin_orbit_coupling_eV": 1.0, "spin_orbit_coupling_included": false, "bare_ionisation_energy_eV": 3.0, "bare_electron_affinity_eV": 1.85}, "fit": "3 cells of Na₃P(0001) on 5 of SrO₂(001), with [11-20] along [110], in 62.4 Å² and 162 atoms; the film is strained by +1.9% and −1.9% in the plane and +0.1% along its normal", "values": {"valence_offset_eV": 2.91, "conduction_offset_eV": -0.64, "work_of_separation_J_per_m2": 0.35, "shortest_distance_across_A": 2.26, "interface_dipole_eV": -0.06, "alignment": "straddling (type I), with the lower conduction edge in Na₃P and the higher valence edge in Na₃P"}, "standard_errors": {}, "definitions": {"valence_offset_eV": "The film's valence edge less the substrate's.", "conduction_offset_eV": "The film's conduction edge less the substrate's.", "work_of_separation_J_per_m2": "The energy to part the interface into two relaxed slabs, with the film still strained.", "shortest_distance_across_A": "The shortest distance between an atom of the substrate and one of the film.", "interface_dipole_eV": "How far joining raises the film's levels against the substrate's, from where a common vacuum level puts them."}, "search": ["the learned potential PET-MAD, with D3's dispersion, relaxed 32 placings, and has a work of separation of 0.54 J/m² for this one", "SrO₂ ends, before relaxing and in one cell of its face, in O, Sr at 0.7 Å, O at 1.5 Å", "Na₃P ends, before relaxing and in one cell of its face, in Na, NaP at 1.5 Å, Na at 2.9 Å"], "other_endings": [], "bonding": "shortest distance across 2.26 Å (Na–O, the film's atom first); contacts within 1.17 times their covalent radii and 0.7 Å of both atoms' shortest: Na–O 4.8 per nm² at 2.26–2.58 Å", "structure": {"cell_A": [[3.532, 3.532, 0.0], [-10.595, 7.063, 0.0], [0.0, 0.0, 60.48]], "symbols": "O Sr O O Sr O O Sr O O Sr O O Sr O O Sr O O Sr O O Sr O O Sr O O Sr O O Sr O O Sr O O Sr O O Sr O O Sr O O Sr O O Sr O O Sr O O Sr O O Sr O O Sr O O Sr O O Sr O O Sr O O Sr O O Sr O O Sr O O Sr O O Sr O O Sr O Na Na P Na Na Na P Na Na Na P Na Na Na P Na Na Na P Na Na Na P Na Na Na P Na Na Na P Na Na Na P Na Na Na P Na Na Na P Na Na Na P Na Na Na P Na Na Na P Na Na Na P Na Na Na P Na Na Na P Na Na Na P Na", "substrate_atoms": 90, "positions_from_the_learned_potential_A": [[-7.07, 7.06, 7.76], [-5.3, 8.82, 8.56], [-7.07, 7.06, 9.27], [-5.31, 8.83, 11.12], [-7.07, 7.06, 11.87], [-5.3, 8.83, 12.61], [-7.06, 7.06, 14.43], [-5.3, 8.83, 15.18], [-7.06, 7.06, 15.93], [-5.3, 8.83, 17.75], [-7.06, 7.06, 18.5], [-5.3, 8.83, 19.25], [-7.06, 7.06, 21.07], [-5.3, 8.81, 21.75], [-7.07, 7.04, 22.57], [-5.35, 8.76, 24.44], [-7.13, 7.02, 25.07], [-5.35, 8.8, 25.94], [-3.54, 3.52, 7.76], [-1.77, 5.29, 8.56], [-3.53, 3.53, 9.27], [-1.78, 5.3, 11.12], [-3.54, 3.53, 11.87], [-1.77, 5.3, 12.61], [-3.53, 3.53, 14.43], [-1.77, 5.3, 15.18], [-3.53, 3.53, 15.93], [-1.77, 5.3, 17.75], [-3.53, 3.53, 18.5], [-1.77, 5.3, 19.25], [-3.53, 3.53, 21.07], [-1.76, 5.31, 21.75], [-3.51, 3.54, 22.57], [-1.75, 5.35, 24.47], [-3.47, 3.54, 25.0], [-1.71, 5.36, 26.0], [-3.54, 7.06, 7.76], [-5.3, 5.29, 8.56], [-3.53, 7.06, 9.27], [-5.31, 5.3, 11.12], [-3.54, 7.06, 11.87], [-5.3, 5.3, 12.61], [-3.53, 7.06, 14.43], [-5.3, 5.3, 15.18], [-3.53, 7.06, 15.93], [-5.3, 5.3, 17.75], [-3.53, 7.06, 18.5], [-5.3, 5.3, 19.25], [-3.53, 7.06, 21.07], [-5.31, 5.29, 21.77], [-3.54, 7.04, 22.58], [-5.35, 5.23, 24.49], [-3.58, 7.01, 25.12], [-5.3, 5.22, 26.01], [-7.07, 10.59, 7.76], [-8.83, 8.82, 8.56], [-7.07, 10.59, 9.27], [1.76, 1.77, 11.12], [3.53, 3.53, 11.87], [-8.83, 8.83, 12.61], [0.0, 0.0, 14.43], [-8.83, 8.83, 15.18], [0.0, 0.0, 15.93], [-8.83, 8.83, 17.75], [0.0, 0.0, 18.5], [-8.83, 8.83, 19.25], [0.0, 0.0, 21.07], [-8.83, 8.83, 21.76], [-7.05, 10.58, 22.57], [1.75, 1.78, 24.45], [-7.06, 10.59, 25.03], [1.72, 1.79, 25.98], [-0.0, 3.52, 7.76], [-1.77, 1.76, 8.56], [-0.0, 3.53, 9.27], [-1.78, 1.77, 11.12], [-0.0, 3.53, 11.87], [-1.77, 1.77, 12.61], [0.0, 3.53, 14.43], [-1.77, 1.77, 15.18], [0.0, 3.53, 15.93], [-1.77, 1.77, 17.75], [0.0, 3.53, 18.5], [-1.77, 1.77, 19.25], [0.0, 3.53, 21.07], [-1.75, 1.77, 21.75], [0.02, 3.56, 22.57], [-1.66, 1.83, 24.41], [0.06, 3.62, 25.04], [-1.67, 1.83, 25.94], [-4.01, 6.25, 52.72], [-6.73, 5.44, 51.23], [-4.75, 3.46, 51.3], [-4.01, 6.24, 49.78], [-4.8, 3.5, 48.39], [-6.76, 5.47, 46.92], [-4.03, 6.28, 46.92], [-4.79, 3.5, 45.45], [-4.01, 6.25, 44.02], [-6.74, 5.45, 42.55], [-4.76, 3.47, 42.55], [-4.01, 6.25, 41.07], [-4.79, 3.5, 39.65], [-6.76, 5.47, 38.17], [-4.03, 6.28, 38.17], [-4.79, 3.5, 36.7], [-4.01, 6.25, 35.28], [-6.74, 5.45, 33.8], [-4.76, 3.47, 33.8], [-3.98, 6.25, 32.28], [-4.73, 3.45, 30.83], [-6.72, 5.59, 29.54], [-4.0, 6.37, 29.43], [-5.04, 3.62, 27.89], [0.7, 5.07, 52.72], [-2.02, 4.26, 51.23], [-0.04, 2.28, 51.3], [0.7, 5.06, 49.78], [-0.09, 2.32, 48.39], [-2.06, 4.3, 46.92], [0.68, 5.1, 46.92], [-0.08, 2.32, 45.45], [0.7, 5.07, 44.02], [-2.04, 4.28, 42.55], [-0.06, 2.3, 42.55], [0.7, 5.07, 41.07], [-0.08, 2.32, 39.65], [-2.06, 4.3, 38.17], [0.68, 5.1, 38.17], [-0.08, 2.32, 36.7], [0.7, 5.07, 35.28], [-2.04, 4.28, 33.8], [-0.06, 2.3, 33.8], [0.67, 5.05, 32.27], [-0.23, 2.36, 30.82], [-2.08, 4.31, 29.03], [0.62, 5.11, 29.37], [-0.16, 1.96, 27.87], [-8.72, 7.43, 52.72], [2.69, 3.08, 51.23], [-5.93, 8.16, 51.3], [-8.72, 7.41, 49.78], [-5.98, 8.2, 48.39], [2.65, 3.12, 46.92], [-8.74, 7.45, 46.92], [-5.97, 8.21, 45.45], [-8.72, 7.43, 44.02], [2.67, 3.1, 42.55], [-5.94, 8.18, 42.55], [-8.72, 7.43, 41.07], [-5.97, 8.21, 39.65], [2.65, 3.12, 38.17], [-8.74, 7.45, 38.17], [-5.97, 8.21, 36.7], [-8.72, 7.43, 35.28], [2.67, 3.1, 33.8], [-5.94, 8.18, 33.8], [-8.77, 7.48, 32.31], [-5.97, 8.28, 30.94], [2.5, 3.02, 29.41], [-8.86, 7.38, 29.48], [-5.76, 8.35, 28.07]], "relaxed_positions_A": [[-7.07, 7.06, 7.76], [-5.3, 8.82, 8.56], [-7.07, 7.06, 9.27], [-5.31, 8.83, 11.12], [-7.07, 7.06, 11.87], [-5.3, 8.83, 12.61], [-7.06, 7.06, 14.43], [-5.3, 8.83, 15.18], [-7.06, 7.06, 15.93], [-5.3, 8.83, 17.75], [-7.06, 7.06, 18.5], [-5.3, 8.83, 19.25], [-7.06, 7.06, 21.07], [-5.3, 8.81, 21.81], [-7.08, 7.04, 22.56], [-5.35, 8.74, 24.4], [-7.13, 7.01, 25.1], [-5.35, 8.8, 25.89], [-3.54, 3.52, 7.76], [-1.77, 5.29, 8.56], [-3.53, 3.53, 9.27], [-1.78, 5.3, 11.12], [-3.54, 3.53, 11.87], [-1.77, 5.3, 12.61], [-3.53, 3.53, 14.43], [-1.77, 5.3, 15.18], [-3.53, 3.53, 15.93], [-1.77, 5.3, 17.75], [-3.53, 3.53, 18.5], [-1.77, 5.3, 19.25], [-3.53, 3.53, 21.07], [-1.77, 5.31, 21.81], [-3.51, 3.54, 22.55], [-1.75, 5.34, 24.4], [-3.47, 3.54, 25.03], [-1.71, 5.34, 25.91], [-3.54, 7.06, 7.76], [-5.3, 5.29, 8.56], [-3.53, 7.06, 9.27], [-5.31, 5.3, 11.12], [-3.54, 7.06, 11.87], [-5.3, 5.3, 12.61], [-3.53, 7.06, 14.43], [-5.3, 5.3, 15.18], [-3.53, 7.06, 15.93], [-5.3, 5.3, 17.75], [-3.53, 7.06, 18.5], [-5.3, 5.3, 19.25], [-3.53, 7.06, 21.07], [-5.31, 5.29, 21.84], [-3.55, 7.04, 22.56], [-5.36, 5.21, 24.43], [-3.58, 7.0, 25.22], [-5.31, 5.22, 25.95], [-7.07, 10.59, 7.76], [-8.83, 8.82, 8.56], [-7.07, 10.59, 9.27], [1.76, 1.77, 11.12], [3.53, 3.53, 11.87], [-8.83, 8.83, 12.61], [0.0, 0.0, 14.43], [-8.83, 8.83, 15.18], [0.0, 0.0, 15.93], [-8.83, 8.83, 17.75], [0.0, 0.0, 18.5], [-8.83, 8.83, 19.25], [0.0, 0.0, 21.07], [-8.83, 8.83, 21.82], [-7.05, 10.58, 22.55], [1.76, 1.79, 24.38], [-7.06, 10.59, 25.06], [1.73, 1.77, 25.89], [-0.0, 3.52, 7.76], [-1.77, 1.76, 8.56], [-0.0, 3.53, 9.27], [-1.78, 1.77, 11.12], [-0.0, 3.53, 11.87], [-1.77, 1.77, 12.61], [0.0, 3.53, 14.43], [-1.77, 1.77, 15.18], [0.0, 3.53, 15.93], [-1.77, 1.77, 17.75], [0.0, 3.53, 18.5], [-1.77, 1.77, 19.25], [0.0, 3.53, 21.07], [-1.75, 1.77, 21.81], [0.02, 3.57, 22.55], [-1.65, 1.82, 24.37], [0.06, 3.62, 25.08], [-1.68, 1.82, 25.88], [-4.03, 6.26, 52.69], [-6.76, 5.45, 51.2], [-4.78, 3.46, 51.27], [-4.04, 6.24, 49.75], [-4.83, 3.5, 48.36], [-6.79, 5.48, 46.89], [-4.06, 6.28, 46.89], [-4.82, 3.51, 45.42], [-4.03, 6.26, 43.99], [-6.77, 5.46, 42.52], [-4.79, 3.48, 42.52], [-4.04, 6.26, 41.04], [-4.82, 3.51, 39.62], [-6.79, 5.48, 38.14], [-4.06, 6.28, 38.14], [-4.82, 3.51, 36.67], [-4.03, 6.26, 35.24], [-6.77, 5.46, 33.77], [-4.79, 3.48, 33.77], [-4.01, 6.26, 32.24], [-4.76, 3.44, 30.87], [-6.74, 5.6, 29.51], [-4.02, 6.39, 29.32], [-5.0, 3.65, 27.97], [0.68, 5.08, 52.69], [-2.05, 4.27, 51.2], [-0.07, 2.29, 51.27], [0.67, 5.07, 49.75], [-0.12, 2.32, 48.36], [-2.08, 4.3, 46.89], [0.65, 5.11, 46.89], [-0.11, 2.33, 45.42], [0.67, 5.08, 43.99], [-2.06, 4.28, 42.52], [-0.08, 2.3, 42.52], [0.67, 5.08, 41.04], [-0.11, 2.33, 39.62], [-2.08, 4.3, 38.14], [0.65, 5.11, 38.14], [-0.11, 2.33, 36.67], [0.67, 5.08, 35.24], [-2.06, 4.28, 33.77], [-0.08, 2.3, 33.77], [0.65, 5.05, 32.28], [-0.24, 2.37, 30.86], [-2.09, 4.33, 29.1], [0.61, 5.12, 29.32], [-0.22, 2.01, 27.95], [-8.74, 7.43, 52.69], [2.66, 3.09, 51.2], [-5.96, 8.17, 51.27], [-8.74, 7.42, 49.75], [-6.0, 8.21, 48.36], [2.63, 3.13, 46.89], [-8.77, 7.46, 46.89], [-6.0, 8.22, 45.42], [-8.74, 7.43, 43.99], [2.65, 3.11, 42.52], [-5.97, 8.19, 42.52], [-8.74, 7.43, 41.04], [-6.0, 8.22, 39.62], [2.63, 3.13, 38.14], [-8.77, 7.46, 38.14], [-6.0, 8.22, 36.67], [-8.74, 7.43, 35.24], [2.65, 3.11, 33.77], [-5.97, 8.19, 33.77], [-8.78, 7.49, 32.29], [-5.98, 8.29, 30.94], [2.49, 3.04, 29.44], [-8.86, 7.41, 29.41], [-5.81, 8.38, 28.07]], "largest_force_eV_per_A": 0.063}, "run_times": ["structure search with the learned potential PET-MAD and D3 (162 atoms): 441 s on 16 vCPUs (AMD EPYC).", "r²SCAN+rVV10 potentials and edges of a bulk crystal in our DFT code, 2 runs (3 to 8 atoms): 7 to 24 s each on 16 vCPUs (Intel Xeon).", "HSE06 band edges of a bulk crystal in our DFT code, 2 runs (3 to 8 atoms): 6 to 8 s each on 16 vCPUs (AMD EPYC, Intel Xeon).", "r²SCAN+rVV10 relaxation of a slab in our DFT code, 3 runs (72 to 162 atoms): 71 to 574 s each on 16 vCPUs (AMD EPYC, Intel Xeon).", "r²SCAN+rVV10 single point of a slab in our DFT code, 3 runs (72 to 162 atoms): 31 to 162 s each on 16 vCPUs (AMD EPYC, Intel Xeon)."]}